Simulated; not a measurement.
{"series": "Bi clusters on bare AlN(10-10)", "what_changes": "the number of atoms", "about": "These values are gathered from the members' own records, and the series may have further members that aren't given here. A pair of members is compared in the methods that have both. The methods disagree on it if two put it in opposite orders, each by more than any stated margin, and it's otherwise too close to tell if one is within that margin. Signs are counted likewise. A percentage is null where the mean size is within the margin. Agreement between methods doesn't show that they're right.", "quantities": [{"quantity": "binding of the last atom, against a lone adatom, in eV", "methods_and_checks": ["Slab DFT in our DFT code, on the lowest flat and heaped clusters that a search with learned potentials and DFT found. Each semilocal method relaxed those, and any hybrid's or VASP's values are single points. A positive binding is a gain. One that breaks or much stretches a bond of the slab counts as reacted, and is used only where no other was found, or where most clusters react. A cluster is heaped if an atom sits on top of others, or stands over 1.2 Å above one and clearly further from the slab, so an upright one counts. Any other is called flat, and can be tilted, puckered or even three-dimensional. Either may be a saddle. This method missed our own marks against measurements. In r²SCAN+rVV10, dimers' binding on metals had a median error of 47% (0.09 eV; always guessing the measured median gives 34%), too strong in 6 of 14, with the right sign in 10 of 11 changes over 0.1 eV. Lone atoms' binding, nearly all on metals, had a median error of 26% (0.53 eV; always guessing the measured median gives 15%), too strong in 21 of 26, with the right sign in 48 of 62 changes over 0.1 eV. Whether the flat cluster of six is the lower gave the observed wetting in 50 of 59 pairs, and wrongly said 'wets' in 9 and 'does not wet' in 0, while guessing that metals alone are wetted gets 50. No nitride, silica or passivated face was among these. The search can miss a form's lowest cluster, and the slab, its mesh or a sheet's cell can be too small. A search of twice the effort from another seed, on 25 random pairs whose surface mostly stays intact, ended over 0.1 eV lower for 8 of 129 structures and as much higher for 1 (by at most 1.2 eV, or 11% of that one's binding against free atoms). It found 6 forms that the first hadn't, and missed 3. With a denser mesh (and a metal one layer thicker) or a wider sheet, the binding per atom of 12 clusters of four against free atoms moved by at most 0.09 eV (2%). Heaped less flat moved by at most 0.11 eV (10% of its mean size), but for one case whose new search missed the lowest heap, by 2.0 eV."], "members": [{"member": "2 atoms", "r²SCAN+rVV10": 1.29, "PBEsol": 1.57, "rev-vdW-DF2": 1.44, "HSE06+D3(BJ)": 1.42}, {"member": "3 atoms", "r²SCAN+rVV10": 0.62, "PBEsol": 0.75, "rev-vdW-DF2": 0.63}, {"member": "4 atoms", "r²SCAN+rVV10": 1.39, "PBEsol": 1.48, "rev-vdW-DF2": 1.49}], "agreement": {"margin": 0.05, "all methods": {"on_each_member's_sign": {"agree": 3, "disagree": 0}, "on_each_pair's_order": {"agree": 2, "disagree": 1}}, "PBEsol against r²SCAN+rVV10": {"on_each_member's_sign": {"agree": 3, "disagree": 0}, "on_each_pair's_order": {"agree": 2, "disagree": 1}, "mean_difference": 0.167, "mean_absolute_difference_as_percent_of_the_mean_size": 15.2, "mean_absolute_difference_in_changes_between_members_as_percent_of_their_mean_size": 24.7}, "rev-vdW-DF2 against r²SCAN+rVV10": {"on_each_member's_sign": {"agree": 3, "disagree": 0}, "on_each_pair's_order": {"agree": 2, "disagree": 0, "too_close_to_tell": 1}, "mean_difference": 0.0867, "mean_absolute_difference_as_percent_of_the_mean_size": 7.9, "mean_absolute_difference_in_changes_between_members_as_percent_of_their_mean_size": 18.2}}}, {"quantity": "heaped less flat, for the whole cluster (positive if flat is lower), in eV", "methods_and_checks": ["Slab DFT in our DFT code, on the lowest flat and heaped clusters that a search with learned potentials and DFT found. Each semilocal method relaxed those, and any hybrid's or VASP's values are single points. A positive binding is a gain. One that breaks or much stretches a bond of the slab counts as reacted, and is used only where no other was found, or where most clusters react. A cluster is heaped if an atom sits on top of others, or stands over 1.2 Å above one and clearly further from the slab, so an upright one counts. Any other is called flat, and can be tilted, puckered or even three-dimensional. Either may be a saddle. This method missed our own marks against measurements. In r²SCAN+rVV10, dimers' binding on metals had a median error of 47% (0.09 eV; always guessing the measured median gives 34%), too strong in 6 of 14, with the right sign in 10 of 11 changes over 0.1 eV. Lone atoms' binding, nearly all on metals, had a median error of 26% (0.53 eV; always guessing the measured median gives 15%), too strong in 21 of 26, with the right sign in 48 of 62 changes over 0.1 eV. Whether the flat cluster of six is the lower gave the observed wetting in 50 of 59 pairs, and wrongly said 'wets' in 9 and 'does not wet' in 0, while guessing that metals alone are wetted gets 50. No nitride, silica or passivated face was among these. The search can miss a form's lowest cluster, and the slab, its mesh or a sheet's cell can be too small. A search of twice the effort from another seed, on 25 random pairs whose surface mostly stays intact, ended over 0.1 eV lower for 8 of 129 structures and as much higher for 1 (by at most 1.2 eV, or 11% of that one's binding against free atoms). It found 6 forms that the first hadn't, and missed 3. With a denser mesh (and a metal one layer thicker) or a wider sheet, the binding per atom of 12 clusters of four against free atoms moved by at most 0.09 eV (2%). Heaped less flat moved by at most 0.11 eV (10% of its mean size), but for one case whose new search missed the lowest heap, by 2.0 eV."], "members": [{"member": "3 atoms", "r²SCAN+rVV10": 1.32, "PBEsol": 1.42, "rev-vdW-DF2": 1.32}, {"member": "4 atoms", "r²SCAN+rVV10": 0.96, "PBEsol": 0.76, "rev-vdW-DF2": 0.92, "HSE06+D3(BJ)": 1.14}], "agreement": {"margin": 0.05, "all methods": {"on_each_member's_sign": {"agree": 2, "disagree": 0}, "on_each_pair's_order": {"agree": 1, "disagree": 0}}, "PBEsol against r²SCAN+rVV10": {"on_each_member's_sign": {"agree": 2, "disagree": 0}, "on_each_pair's_order": {"agree": 1, "disagree": 0}, "mean_difference": -0.05, "mean_absolute_difference_as_percent_of_the_mean_size": 13.2, "mean_absolute_difference_in_changes_between_members_as_percent_of_their_mean_size": 83.3}, "rev-vdW-DF2 against r²SCAN+rVV10": {"on_each_member's_sign": {"agree": 2, "disagree": 0}, "on_each_pair's_order": {"agree": 1, "disagree": 0}, "mean_difference": -0.02, "mean_absolute_difference_as_percent_of_the_mean_size": 1.8, "mean_absolute_difference_in_changes_between_members_as_percent_of_their_mean_size": 11.1}}}]}